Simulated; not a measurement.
{"formula": "Na8Sb2Po", "space_group": "Immm", "property": "Bader charges", "method": {"name": "r²SCAN+rVV10, with Bader's analysis of the density", "program": "our DFT code", "known_error": "In our tests on over 100 crystals, our DFT code's and VASP's mean charges of an element differed by 0.01 e in the median, and by about 0.3 e at most, in perchlorates, where our DFT code's match a calculation with all the electrons."}, "notes": ["A Bader charge is not an oxidation state: in a salt it's usually smaller, and in an alloy it also counts how the atoms share the space.", "Our own script averages the atoms' charges, and gives any maximum of the density on a bond between two like atoms of a non-metal or metalloid to those atoms.", "The values leave out spin–orbit coupling.", "The remaining notes are on the crystal's structure and ground state.", "Nearly all the compounds of Po from which the hull is built are copies of like elements' compounds, so a missing competing phase is likelier than usual.", "Without spin–orbit coupling, a narrow gap in r²SCAN+rVV10 of a compound of Sb, Te, Hg or Tl can be too wide as well as too narrow."], "structure": {"cell": {"a": 5.227, "b": 7.487, "c": 15.721}, "sites": [["Na", "4g", 0, 0.2891, 0], ["Na", "4i", 0, 0, 0.177], ["Na", "8l", 0, 0.2299, 0.3422], ["Sb", "4j", 0.5, 0, 0.3211], ["Po", "2b", 0, 0.5, 0.5]], "relaxed_in": "r²SCAN+rVV10", "starting_structure": "a guess, made by putting other elements into another crystal's structure, with its cell estimated from like compounds, by learned potentials and a fit to DFT's volumes"}, "values": {"mean_charges_e": {"Na": 0.79, "Sb": -2.29, "Po": -1.72}, "mean_basin_volumes_Å3": {"Na": 11.3, "Sb": 72.1, "Po": 72.6}}, "ground_state": {"method": "r²SCAN+rVV10", "program": "our DFT code", "energy_above_hull_meV_per_atom": 9, "magnetic_order": "none"}, "run_times": {"this_property": ["Our DFT code, r²SCAN+rVV10 single point with Bader charges (11 atoms, 135 k-points): 48 s on 4 vCPUs (Intel Xeon)."]}}